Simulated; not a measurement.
{"series": "Single impacts of Ar on bare Si(100), with buckled dimers (p(2×2)), at 75° from the normal, aimed at point 2 of an evenly scattered sequence", "what_changes": "the impact's energy", "about": "These values are gathered from the members' own records, and the series may have further members that aren't given here. A pair of members is compared in the methods that have both. The methods disagree on it if two put it in opposite orders, each by more than any stated margin, and it's otherwise too close to tell if one is within that margin. Signs are counted likewise. A percentage is null where the mean size is within the margin. Agreement between methods doesn't show that they're right.", "quantities": [{"quantity": "the share of its energy that the projectile takes away, in %", "methods_and_checks": ["Each value is from one trajectory of a neutral atom into a slab at rest, by Born–Oppenheimer dynamics in VASP in the functional that is named. It hasn't been checked against measurements. The periodic cells are small, which can change what leaves and the damage. Such cells were tested against much larger ones with Ar, on a learned potential. Where either cell lost an atom off its top, both lost as many in about 70%. The counts of broken bonds differed by 28% of their mean. Bonds are judged by distance."], "members": [{"member": "25 eV", "note": "In r²SCAN: The Ar is reflected, and keeps 19.92 eV (79.7% of its energy). Nothing else leaves within 218 fs. Once relaxed, the slab's remaining atoms are within 1 Å of their places, and no bond between them is broken or new.", "r²SCAN": 79.7}, {"member": "50 eV", "note": "In r²SCAN: The Ar is reflected, and keeps 38.34 eV (76.7% of its energy). Nothing else leaves within 573 fs. Once relaxed, the slab's remaining atoms are within 0.9 Å of their places, and no bond between them is broken or new.", "r²SCAN": 76.7}]}, {"quantity": "the projectile's greatest depth beneath the host's highest atom, in Å", "methods_and_checks": ["Each value is from one trajectory of a neutral atom into a slab at rest, by Born–Oppenheimer dynamics in VASP in the functional that is named. It hasn't been checked against measurements."], "members": [{"member": "25 eV", "r²SCAN": -1.54}, {"member": "50 eV", "r²SCAN": -1.25}]}, {"quantity": "the greatest kinetic energy of any of the slab's atoms, in eV", "methods_and_checks": ["Each value is from one trajectory of a neutral atom into a slab at rest, by Born–Oppenheimer dynamics in VASP in the functional that is named. It hasn't been checked against measurements."], "members": [{"member": "25 eV", "r²SCAN": 2.56}, {"member": "50 eV", "r²SCAN": 7.87}]}, {"quantity": "the potential energy at the step with the greatest force on the projectile, in eV", "methods_and_checks": ["Single points in VASP on structures from one r²SCAN trajectory for each member, counted from the slab at rest and the projectile far away. All the methods share those structures, and what an impact leaves is partly chance, so their agreement doesn't make a jump between members a trend. No such energy has been checked against a measurement."], "members": [{"member": "25 eV", "r²SCAN": 4.55, "r²SCAN+rVV10": 4.4, "PBEsol": 3.98, "RPBE": 4.91}, {"member": "50 eV", "r²SCAN": 9.5, "r²SCAN+rVV10": 9.36, "PBEsol": 8.88, "RPBE": 9.97}], "agreement": {"margin": 0.2, "all methods": {"on_each_member's_sign": {"agree": 2, "disagree": 0}, "on_each_pair's_order": {"agree": 1, "disagree": 0}}, "r²SCAN+rVV10 against r²SCAN": {"on_each_member's_sign": {"agree": 2, "disagree": 0}, "on_each_pair's_order": {"agree": 1, "disagree": 0}, "mean_difference": -0.145, "mean_absolute_difference_as_percent_of_the_mean_size": 2.1, "mean_absolute_difference_in_changes_between_members_as_percent_of_their_mean_size": 0.2}, "PBEsol against r²SCAN": {"on_each_member's_sign": {"agree": 2, "disagree": 0}, "on_each_pair's_order": {"agree": 1, "disagree": 0}, "mean_difference": -0.595, "mean_absolute_difference_as_percent_of_the_mean_size": 8.5, "mean_absolute_difference_in_changes_between_members_as_percent_of_their_mean_size": 1.0}, "RPBE against r²SCAN": {"on_each_member's_sign": {"agree": 2, "disagree": 0}, "on_each_pair's_order": {"agree": 1, "disagree": 0}, "mean_difference": 0.415, "mean_absolute_difference_as_percent_of_the_mean_size": 5.9, "mean_absolute_difference_in_changes_between_members_as_percent_of_their_mean_size": 2.2}}}, {"quantity": "the lasting energy of the relaxed slab and of all that left it, in eV", "methods_and_checks": ["Single points in VASP on structures from one r²SCAN trajectory for each member, counted from the slab at rest and the projectile far away. All the methods share those structures, and what an impact leaves is partly chance, so their agreement doesn't make a jump between members a trend. No such energy has been checked against a measurement. The periodic cells are small, which can change what leaves and the damage. Such cells were tested against much larger ones with Ar, on a learned potential. Where either cell lost an atom off its top, both lost as many in about 70%. The counts of broken bonds differed by 28% of their mean. Bonds are judged by distance."], "members": [{"member": "25 eV", "note": "One k-point couples the damage to its periodic images, so each method's value includes +0.25 eV, by which a shifted 2×2 mesh changes r²SCAN's on the same structures.", "r²SCAN": 0.26, "r²SCAN+rVV10": 0.24, "PBEsol": 0.11, "RPBE": 0.41}, {"member": "50 eV", "note": "One k-point couples the damage to its periodic images, so each method's value includes +0.23 eV, by which a shifted 2×2 mesh changes r²SCAN's on the same structures.", "r²SCAN": 0.21, "r²SCAN+rVV10": 0.18, "PBEsol": 0.08, "RPBE": 0.36}], "agreement": {"margin": 0.3, "all methods": {"on_each_member's_sign": {"agree": 0, "disagree": 0, "too_close_to_tell": 2}, "on_each_pair's_order": {"agree": 0, "disagree": 0, "too_close_to_tell": 1}}, "r²SCAN+rVV10 against r²SCAN": {"on_each_member's_sign": {"agree": 0, "disagree": 0, "too_close_to_tell": 2}, "on_each_pair's_order": {"agree": 0, "disagree": 0, "too_close_to_tell": 1}, "mean_difference": -0.025, "mean_absolute_difference_as_percent_of_the_mean_size": null, "mean_absolute_difference_in_changes_between_members_as_percent_of_their_mean_size": null}, "PBEsol against r²SCAN": {"on_each_member's_sign": {"agree": 0, "disagree": 0, "too_close_to_tell": 2}, "on_each_pair's_order": {"agree": 0, "disagree": 0, "too_close_to_tell": 1}, "mean_difference": -0.14, "mean_absolute_difference_as_percent_of_the_mean_size": null, "mean_absolute_difference_in_changes_between_members_as_percent_of_their_mean_size": null}, "RPBE against r²SCAN": {"on_each_member's_sign": {"agree": 0, "disagree": 0, "too_close_to_tell": 2}, "on_each_pair's_order": {"agree": 0, "disagree": 0, "too_close_to_tell": 1}, "mean_difference": 0.15, "mean_absolute_difference_as_percent_of_the_mean_size": null, "mean_absolute_difference_in_changes_between_members_as_percent_of_their_mean_size": null}}}]}